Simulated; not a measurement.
{"series": "On α-AlF₃(11-20), one Al atom takes one NH₃ after another", "what_changes": "their number", "about": "These values are gathered from the members' own records, and the series may have further members that aren't given here. A pair of members is compared in the methods that have both. The methods disagree on it if two put it in opposite orders, each by more than any stated margin, and it's otherwise too close to tell if one is within that margin. Signs are counted likewise. A percentage is null where the mean size is within the margin. Agreement between methods doesn't show that they're right.", "quantities": [{"quantity": "the energy to take up the last ligand, in eV", "methods_and_checks": ["A model of a step in thermal atomic layer etching. Materials and reagents are varied systematically, so this pair needn't be a known or workable etch. Each value is the energy of its equation's right side less the left, so a large positive one is a very unfavourable step. What isn't in square brackets is a gas. Each gas is the one written molecule, though some would condense or form dimers, as those of Al and Ga do strongly. Plane-wave PAW DFT, with no zero-point terms. Learned potentials proposed the structures, r²SCAN+rVV10 converged them, and any other method is a single point on those. RPBE has no dispersion term, so can put a state that dispersion binds, as it does a large adsorbed molecule, far too high. This sort of step hasn't been checked against measurements on surfaces. With two or more ligands on the atom, one search alone can miss a far lower form. "], "members": [{"member": "1", "note": "[surface] + NH₃ → [Al with 1 NH₃].", "r²SCAN+rVV10": -2.22, "HSE06-D3(BJ)": -2.15, "rev-vdW-DF2": -2.04, "RPBE": -1.56, "ωB97M-V": -2.16}, {"member": "2", "note": "[Al with 1 NH₃] + NH₃ → [Al with 2 NH₃]. By a learned potential, the surface with 2 NH₃ on its Al atom is metastable by about 0.6 eV.", "r²SCAN+rVV10": -1.45, "HSE06-D3(BJ)": -1.37, "rev-vdW-DF2": -1.3, "RPBE": -0.75, "ωB97M-V": -1.36}], "agreement": {"margin": 0.03, "all methods but RPBE": {"on_each_member's_sign": {"agree": 2, "disagree": 0}, "on_each_pair's_order": {"agree": 1, "disagree": 0}}, "all methods": {"on_each_member's_sign": {"agree": 2, "disagree": 0}, "on_each_pair's_order": {"agree": 1, "disagree": 0}}, "HSE06-D3(BJ) against r²SCAN+rVV10": {"on_each_member's_sign": {"agree": 2, "disagree": 0}, "on_each_pair's_order": {"agree": 1, "disagree": 0}, "mean_difference": 0.075, "mean_absolute_difference_as_percent_of_the_mean_size": 4.1, "mean_absolute_difference_in_changes_between_members_as_percent_of_their_mean_size": 1.3}, "rev-vdW-DF2 against r²SCAN+rVV10": {"on_each_member's_sign": {"agree": 2, "disagree": 0}, "on_each_pair's_order": {"agree": 1, "disagree": 0}, "mean_difference": 0.165, "mean_absolute_difference_as_percent_of_the_mean_size": 9.0, "mean_absolute_difference_in_changes_between_members_as_percent_of_their_mean_size": 3.9}, "ωB97M-V against r²SCAN+rVV10": {"on_each_member's_sign": {"agree": 2, "disagree": 0}, "on_each_pair's_order": {"agree": 1, "disagree": 0}, "mean_difference": 0.075, "mean_absolute_difference_as_percent_of_the_mean_size": 4.1, "mean_absolute_difference_in_changes_between_members_as_percent_of_their_mean_size": 3.9}, "RPBE against r²SCAN+rVV10": {"on_each_member's_sign": {"agree": 2, "disagree": 0}, "on_each_pair's_order": {"agree": 1, "disagree": 0}, "mean_difference": 0.68, "mean_absolute_difference_as_percent_of_the_mean_size": 37.1, "mean_absolute_difference_in_changes_between_members_as_percent_of_their_mean_size": 5.2}}}, {"quantity": "the energy for the atom to leave with its ligands, in eV", "methods_and_checks": ["A model of a step in thermal atomic layer etching. Materials and reagents are varied systematically, so this pair needn't be a known or workable etch. Each value is the energy of its equation's right side less the left, so a large positive one is a very unfavourable step. What isn't in square brackets is a gas. Each gas is the one written molecule, though some would condense or form dimers, as those of Al and Ga do strongly. Plane-wave PAW DFT, with no zero-point terms. Learned potentials proposed the structures, r²SCAN+rVV10 converged them, and any other method is a single point on those. RPBE has no dispersion term, so can put a state that dispersion binds, as it does a large adsorbed molecule, far too high. This sort of step hasn't been checked against measurements on surfaces. With two or more ligands on the atom, one search alone can miss a far lower form. "], "members": [{"member": "1", "note": "[Al with 1 NH₃] → [vacancy] + AlF₃(NH₃). In r²SCAN+rVV10 the vacancy can heal by 0.9 eV.", "r²SCAN+rVV10": 4.63, "HSE06-D3(BJ)": 4.24, "rev-vdW-DF2": 3.86, "RPBE": 2.3, "ωB97M-V": 4.42}, {"member": "2", "note": "[Al with 2 NH₃] → [vacancy] + AlF₃(NH₃)₂. By a learned potential, the surface with 2 NH₃ on its Al atom is metastable by about 0.6 eV. In r²SCAN+rVV10 the vacancy can heal by 0.9 eV.", "r²SCAN+rVV10": 5.12, "HSE06-D3(BJ)": 4.72, "rev-vdW-DF2": 4.31, "RPBE": 2.42, "ωB97M-V": 4.87}], "agreement": {"margin": 0.03, "all methods but RPBE": {"on_each_member's_sign": {"agree": 2, "disagree": 0}, "on_each_pair's_order": {"agree": 1, "disagree": 0}}, "all methods": {"on_each_member's_sign": {"agree": 2, "disagree": 0}, "on_each_pair's_order": {"agree": 1, "disagree": 0}}, "HSE06-D3(BJ) against r²SCAN+rVV10": {"on_each_member's_sign": {"agree": 2, "disagree": 0}, "on_each_pair's_order": {"agree": 1, "disagree": 0}, "mean_difference": -0.395, "mean_absolute_difference_as_percent_of_the_mean_size": 8.1, "mean_absolute_difference_in_changes_between_members_as_percent_of_their_mean_size": 2.0}, "rev-vdW-DF2 against r²SCAN+rVV10": {"on_each_member's_sign": {"agree": 2, "disagree": 0}, "on_each_pair's_order": {"agree": 1, "disagree": 0}, "mean_difference": -0.79, "mean_absolute_difference_as_percent_of_the_mean_size": 16.2, "mean_absolute_difference_in_changes_between_members_as_percent_of_their_mean_size": 8.2}, "ωB97M-V against r²SCAN+rVV10": {"on_each_member's_sign": {"agree": 2, "disagree": 0}, "on_each_pair's_order": {"agree": 1, "disagree": 0}, "mean_difference": -0.23, "mean_absolute_difference_as_percent_of_the_mean_size": 4.7, "mean_absolute_difference_in_changes_between_members_as_percent_of_their_mean_size": 8.2}, "RPBE against r²SCAN+rVV10": {"on_each_member's_sign": {"agree": 2, "disagree": 0}, "on_each_pair's_order": {"agree": 1, "disagree": 0}, "mean_difference": -2.52, "mean_absolute_difference_as_percent_of_the_mean_size": 51.6, "mean_absolute_difference_in_changes_between_members_as_percent_of_their_mean_size": 75.5}}}, {"quantity": "the energy of the whole removal from this site, in eV", "methods_and_checks": ["A model of a step in thermal atomic layer etching. Materials and reagents are varied systematically, so this pair needn't be a known or workable etch. Each value is the energy of its equation's right side less the left, so a large positive one is a very unfavourable step. What isn't in square brackets is a gas. Each gas is the one written molecule, though some would condense or form dimers, as those of Al and Ga do strongly. Plane-wave PAW DFT, with no zero-point terms. Learned potentials proposed the structures, r²SCAN+rVV10 converged them, and any other method is a single point on those. RPBE has no dispersion term, so can put a state that dispersion binds, as it does a large adsorbed molecule, far too high. This sort of step hasn't been checked against measurements on surfaces. With two or more ligands on the atom, one search alone can miss a far lower form. "], "members": [{"member": "1", "note": "[surface] + NH₃ → [vacancy] + AlF₃(NH₃). In r²SCAN+rVV10 the vacancy can heal by 0.9 eV.", "r²SCAN+rVV10": 2.41, "HSE06-D3(BJ)": 2.09, "rev-vdW-DF2": 1.82, "RPBE": 0.74, "ωB97M-V": 2.26}, {"member": "2", "note": "[surface] + 2 NH₃ → [vacancy] + AlF₃(NH₃)₂. In r²SCAN+rVV10 the vacancy can heal by 0.9 eV.", "r²SCAN+rVV10": 1.44, "HSE06-D3(BJ)": 1.19, "rev-vdW-DF2": 0.97, "RPBE": 0.12, "ωB97M-V": 1.34}], "agreement": {"margin": 0.03, "all methods but RPBE": {"on_each_member's_sign": {"agree": 2, "disagree": 0}, "on_each_pair's_order": {"agree": 1, "disagree": 0}}, "all methods": {"on_each_member's_sign": {"agree": 2, "disagree": 0}, "on_each_pair's_order": {"agree": 1, "disagree": 0}}, "HSE06-D3(BJ) against r²SCAN+rVV10": {"on_each_member's_sign": {"agree": 2, "disagree": 0}, "on_each_pair's_order": {"agree": 1, "disagree": 0}, "mean_difference": -0.285, "mean_absolute_difference_as_percent_of_the_mean_size": 14.8, "mean_absolute_difference_in_changes_between_members_as_percent_of_their_mean_size": 7.2}, "rev-vdW-DF2 against r²SCAN+rVV10": {"on_each_member's_sign": {"agree": 2, "disagree": 0}, "on_each_pair's_order": {"agree": 1, "disagree": 0}, "mean_difference": -0.53, "mean_absolute_difference_as_percent_of_the_mean_size": 27.5, "mean_absolute_difference_in_changes_between_members_as_percent_of_their_mean_size": 12.4}, "ωB97M-V against r²SCAN+rVV10": {"on_each_member's_sign": {"agree": 2, "disagree": 0}, "on_each_pair's_order": {"agree": 1, "disagree": 0}, "mean_difference": -0.125, "mean_absolute_difference_as_percent_of_the_mean_size": 6.5, "mean_absolute_difference_in_changes_between_members_as_percent_of_their_mean_size": 5.2}, "RPBE against r²SCAN+rVV10": {"on_each_member's_sign": {"agree": 2, "disagree": 0}, "on_each_pair's_order": {"agree": 1, "disagree": 0}, "mean_difference": -1.5, "mean_absolute_difference_as_percent_of_the_mean_size": 77.7, "mean_absolute_difference_in_changes_between_members_as_percent_of_their_mean_size": 36.1}}}, {"quantity": "the energy of the whole removal from the bulk crystal, in eV", "methods_and_checks": ["A model of a step in thermal atomic layer etching. Materials and reagents are varied systematically, so this pair needn't be a known or workable etch. Each value is the energy of its equation's right side less the left, so a large positive one is a very unfavourable step. What isn't in square brackets is a gas. Each gas is the one written molecule, though some would condense or form dimers, as those of Al and Ga do strongly. Plane-wave PAW DFT, with no zero-point terms. Learned potentials proposed the structures, r²SCAN+rVV10 converged them, and any other method is a single point on those. RPBE has no dispersion term, so can put a state that dispersion binds, as it does a large adsorbed molecule, far too high. This sort of step hasn't been checked against measurements on surfaces. With two or more ligands on the atom, one search alone can miss a far lower form. "], "members": [{"member": "1", "note": "[Al's share of the crystal] + NH₃ → AlF₃(NH₃).", "r²SCAN+rVV10": 1.56, "HSE06-D3(BJ)": 1.32, "rev-vdW-DF2": 1.13, "RPBE": 0.32, "ωB97M-V": 1.46}, {"member": "2", "note": "[Al's share of the crystal] + 2 NH₃ → AlF₃(NH₃)₂.", "r²SCAN+rVV10": 0.59, "HSE06-D3(BJ)": 0.42, "rev-vdW-DF2": 0.28, "RPBE": -0.3, "ωB97M-V": 0.54}], "agreement": {"margin": 0.03, "all methods but RPBE": {"on_each_member's_sign": {"agree": 2, "disagree": 0}, "on_each_pair's_order": {"agree": 1, "disagree": 0}}, "all methods": {"on_each_member's_sign": {"agree": 1, "disagree": 1}, "on_each_pair's_order": {"agree": 1, "disagree": 0}}, "HSE06-D3(BJ) against r²SCAN+rVV10": {"on_each_member's_sign": {"agree": 2, "disagree": 0}, "on_each_pair's_order": {"agree": 1, "disagree": 0}, "mean_difference": -0.205, "mean_absolute_difference_as_percent_of_the_mean_size": 19.1, "mean_absolute_difference_in_changes_between_members_as_percent_of_their_mean_size": 7.2}, "rev-vdW-DF2 against r²SCAN+rVV10": {"on_each_member's_sign": {"agree": 2, "disagree": 0}, "on_each_pair's_order": {"agree": 1, "disagree": 0}, "mean_difference": -0.37, "mean_absolute_difference_as_percent_of_the_mean_size": 34.4, "mean_absolute_difference_in_changes_between_members_as_percent_of_their_mean_size": 12.4}, "ωB97M-V against r²SCAN+rVV10": {"on_each_member's_sign": {"agree": 2, "disagree": 0}, "on_each_pair's_order": {"agree": 1, "disagree": 0}, "mean_difference": -0.075, "mean_absolute_difference_as_percent_of_the_mean_size": 7.0, "mean_absolute_difference_in_changes_between_members_as_percent_of_their_mean_size": 5.2}, "RPBE against r²SCAN+rVV10": {"on_each_member's_sign": {"agree": 1, "disagree": 1}, "on_each_pair's_order": {"agree": 1, "disagree": 0}, "mean_difference": -1.06, "mean_absolute_difference_as_percent_of_the_mean_size": 99.1, "mean_absolute_difference_in_changes_between_members_as_percent_of_their_mean_size": 36.1}}}]}